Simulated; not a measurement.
{"formula": "Ca3NiGa3Si2", "space_group": "P-62m", "property": "orbital make-up of the electronic states", "method": {"name": "r²SCAN, with Löwdin's projections of the states", "program": "our DFT code", "known_error": "In our tests on 61 crystals, our DFT code and VASP agreed within 0.05 eV on a centre and 1 point on a share nine times in ten, but another choice of orbitals often changes a share by 10 to 60% of itself, and typically moves a centre by 0.1 eV, or by 0.3 for an early metal's d and 0.7 for a metal's p."}, "notes": ["Our DFT code projects the states on free atoms' orbitals, made orthogonal by Löwdin's method, and our own script averages over energy, so counts and shares are approximate.", "A shell's centre is the mean energy of the middle 80% of its filled states, over all its element's atoms, and its marks are the means around their 10% and 90% points. Its count includes its share of the bonds, so a formally empty shell has one too.", "Energies are from the Fermi level, and states are counted down to −12 eV, or −17 for Ga 4s, Ga 4p and Si 3p. A shell may have gaps between its marks, so its centre is a mean and needn't be a level. Weight in a distant band can pull a mark far out, and the centre too.", "Densities of states are of both spins, and are converged to about 5%, except beside narrow peaks and in dips. Those at the Fermi level are averaged over about 0.1 eV, so beside a steep edge they take in its tail.", "The rest of the states lies in shells that aren't named, such as most elements' outer s, or in no orbital, as between the atoms. Most metals' empty p shells aren't projected on, so their neighbours' counts and shares take in part of that weight.", "The empty d shell of Ca is projected on for the shares, and not for the counts.", "The d shell of Ca is wide enough to take in part of the neighbours' states, so its weight at the Fermi level can be too high."], "structure": {"cell": {"a": 6.829, "c": 4.283}, "sites": [["Ca", "3f", 0.414, 0, 0], ["Ni", "1a", 0, 0, 0], ["Ga", "3g", 0.7661, 0, 0.5], ["Si", "2d", "1/3", "2/3", 0.5]], "relaxed_in": "r²SCAN", "starting_structure": "a guess, made by putting other elements into a known structure and scaling its cell"}, "values": {"filled_shells": {"Ni 3d": {"electrons_per_atom": 8.9, "centre_eV": -1.49, "lower_mark_eV": -2.2, "upper_mark_eV": -0.9}, "Ga 4s": {"electrons_per_atom": 1.2, "centre_eV": -6.29, "lower_mark_eV": -9.2, "upper_mark_eV": -2.1}, "Ga 4p": {"electrons_per_atom": 2.5, "centre_eV": -2.9, "lower_mark_eV": -7.5, "upper_mark_eV": -0.4}, "Si 3p": {"electrons_per_atom": 3.5, "centre_eV": -2.03, "lower_mark_eV": -5.5, "upper_mark_eV": -0.5}}, "states_at_the_fermi_level_per_eV_per_atom": 0.29, "mean_states_per_eV_per_atom_in_ranges_from_the_fermi_level": {"−1.5 to 0 eV": 0.85, "−0.3 to 0 eV": 0.53, "0 to 0.3 eV": 0.2, "0 to 1.5 eV": 0.28}, "shares_at_the_fermi_level_percent": {"Ga 4p": 29, "Si 3p": 25, "Ca 3d": 24, "Ni 3d": 9, "Ga 4s": 6, "the rest": 7}, "states_at_the_fermi_level_per_eV_per_atom_of_its_element": {"Ca 3d": 0.21, "Ni 3d": 0.23, "Ga 4s": 0.051, "Ga 4p": 0.25, "Si 3p": 0.32}}, "ground_state": {"method": "r²SCAN", "program": "our DFT code", "energy_above_hull_meV_per_atom": 138, "magnetic_order": "none"}, "notes_on_the_results": {"notes": ["Within 1.5 eV of the Fermi level the density of states, per eV and atom and averaged over about 0.1 eV, is highest (1.71) at −1.30 eV. It stays above half of that from −1.98 to −0.98 eV, which reaches beyond those 1.5 eV. Within 1.5 eV of the Fermi level it is lowest (0.15) at +0.35 eV."]}, "run_times": {"this_property": ["Our DFT code, r²SCAN single point with density of states, 2 runs (9 atoms, 288 k-points, 1,815-point k-mesh for the density of states): 51 to 66 s each on 4 vCPUs (AMD EPYC).", "Of these, the runs added for the analysis of the shells (methods run: r²SCAN) used 4.4 vCPU-minutes.", "Of these, the runs added for the analysis of the Fermi level (methods run: r²SCAN) used 3.4 vCPU-minutes.", "A calculation may also rest on runs that weren't added for it."]}}